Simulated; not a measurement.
{"material": "Pnma Pt₃Ge₂(100) on Pnma ThSe₂(001)", "family": "metals on semiconductors and insulators", "design": {"substrate": "ThSe2", "film": "Pt3Ge2", "fit": 1}, "method": "One abrupt interface between two stoichiometric slabs in vacuum, at 0 K, with the film strained to the substrate. Indices are on the axes of each space group's standard setting. Each crystal was relaxed beforehand in r²SCAN+rVV10 in VASP. The learned potential PET-MAD ranked its faces and endings, and with D3 chose the arrangement, and but for magnetic metals and some other magnets set the film's thinning and inner displacements and each slab's far face, which DFT holds as they are. r²SCAN+rVV10 in our DFT code (PAW, 480 eV, dipole correction) relaxed up to 6 Å on each side of the interface, and the same atoms of each slab alone, for up to three pairs of endings. The values are those of the pair with the highest work of separation less the cost of its two cuts, which is the potential's less what the bare slabs gain in DFT. Band edges are those of the unstrained bulk crystals in HSE06, plus any spin–orbit shift from r²SCAN in VASP, lined up by the atoms' potentials in each slab's middle, and followed to the interface along any field there.", "check_against_measurements": {"summary": "The barriers were compared with published measurements on 249 pairs, whatever face was measured and with a pair's two barriers related by its measured gap, and were 0.45 eV off for electrons and 0.53 for holes (root mean square), with the largest misses on wide gaps. Their differences between two substrates under one metal beat predicting none, though for electrons only narrowly without the gaps of over 5 eV, but those between two metals on one substrate didn't: they were 0.44 eV off against 0.38, though 70% of those measured at 0.2 eV or more had the right sign. The works were compared with those of 62 pairs, mostly from liquid drops on ceramics or glass and then raised by 28% (the median by which the solid metals' calculated surface energies exceed their liquids' measured surface tensions), and were 0.76 J/m² too high on average, most of all on nitrides, SiC and diamond, and their differences were worse than predicting none (1.04 against 0.54 J/m²). The dipole is unchecked. Where two metals' barriers were calculated to differ by 0.65 eV or more, the measured difference was typically a third of that, so a ranking of metals is the calculation's, and may not hold in real contacts. The 25 electron barriers that were calculated at 0.6 eV or less, with 1.5 eV or more for holes, were 0.5 eV too low on average. About a fifth of the library was added after this comparison: most of its magnets, ordered alloys and semimetals, every crystal of over 24 atoms, and those with Pr, Nd or a noble gas. Eleven electron barriers with those metals, seven of them Cr's, were then 0.77 eV off, or 0.43 without Cr on BN, which was 2.2 eV too low. Three more were stopped unfinished.", "properties": {"electron barrier": {"bar": "missed, with an error in a change of substrate of 0.63 eV, against a bar of 0.40 and 1.31 for predicting no change", "least_change_taken_as_resolved": "0.65 eV"}, "hole barrier": {"bar": "missed, with an error in a change of substrate of 0.80 eV, against a bar of 0.40 and 1.71 for predicting no change", "least_change_taken_as_resolved": "0.8 eV"}}, "failed": {"a barrier's change between two metals on one substrate": "an error of 0.44 eV, against a bar of 0.40 and 0.38 for predicting no change", "work of separation": "an error in a change of 1.04 J/m², against a bar of 0.45 and 0.54 for predicting no change"}}, "known_limit": "Against measurements of liquid metals on crystals with a gap, this method's works of separation did worse than predicting no change. They are those of ideal, clean faces, and can be many times the measured ones, above all on diamond, SiC and nitrides.", "warnings": ["Only those faces of Pt₃Ge₂ that have small cells were tried, so it may have one of lower energy.", "Nothing tests how far the two crystals would react in time, or whether this interface could be grown. Other faces, endings or oxygen contents can give very different values."], "substrate": {"formula": "ThSe2", "space_group": "Pnma", "lattice_lengths_A": [7.611, 4.432, 9.085], "face": "(001)", "cells_in_the_ending": 1, "outer_planes_before_relaxing": "Se, Th at 0.4 Å, Se at 0.9 Å, Se at 2.1 Å", "on_the_relaxed_bare_face": "each element's outermost atom lies at a depth of 0.0 Å for Se and 1.3 Å for Th", "hse06_gap_eV": 1.05, "r2scan_rvv10_gap_without_spin_orbit_coupling_eV": 0.93, "spin_orbit_coupling_included": true, "bare_ionisation_energy_eV": 5.18, "bare_electron_affinity_eV": 4.13}, "film": {"formula": "Pt3Ge2", "space_group": "Pnma", "lattice_lengths_A": [12.284, 7.568, 6.879], "face": "(100)", "cells_in_the_ending": 1, "outer_planes_before_relaxing": "Pt₄, Ge₄ at 1.1 Å, Pt₄ at 2.2 Å", "on_the_relaxed_bare_face": "each element's outermost atom lies at a depth of 0.0 Å for Pt and 0.5 Å for Ge", "note": "The lattice lengths are the unstrained crystal's, and the bare levels the strained film's.", "bare_work_function_eV": 5.12}, "fit": "2 cells of Pt₃Ge₂(100) on 3 of ThSe₂(001), with [010] along [100], in 101.2 Å² and 170 atoms; the film is strained by +0.6% and −3.4% in the plane and +1.7% along its normal", "values": {"electron_barrier_eV": 0.35, "hole_barrier_eV": 0.7, "work_of_separation_J_per_m2": 1.74, "shortest_distance_across_A": 2.5, "interface_dipole_eV": 0.65}, "standard_errors": {}, "definitions": {"electron_barrier_eV": "The substrate's conduction edge less the Fermi level.", "hole_barrier_eV": "The Fermi level less the substrate's valence edge.", "work_of_separation_J_per_m2": "The energy to part the interface into two relaxed slabs, with the film still strained.", "shortest_distance_across_A": "The shortest distance between an atom of the substrate and one of the film.", "interface_dipole_eV": "How far joining raises the film's levels against the substrate's, from where a common vacuum level puts them."}, "search": ["the learned potential PET-MAD, with D3's dispersion, relaxed 32 placings of 2 pairs of endings, and has a work of separation of 1.96 J/m² for this one", "ThSe₂ ends, before relaxing and in one cell of its face, in Se, Th at 0.4 Å, Se at 0.9 Å, Se at 2.1 Å", "Pt₃Ge₂ ends, before relaxing and in one cell of its face, in Pt₄, Ge₄ at 1.1 Å, Pt₄ at 2.2 Å"], "other_endings": ["in the same DFT with Pt₃Ge₂ ending in Pt₂, Ge₄ at 0.4 Å, Pt₂ at 0.8 Å, Pt₄ at 2.4 Å, which ranks 0.59 J/m² behind: electron barrier 0.21 eV, hole barrier 0.84 eV, dipole +0.80 eV and work of separation 1.16 J/m², with a bare work function of 5.14 eV for Pt₃Ge₂ and Pt–Se nearest across (its joined cell's furthest atom, of Se, moved 0.40 Å)"], "bonding": "shortest distance across 2.50 Å (Pt–Se, the film's atom first); contacts within 1.17 times their covalent radii and 0.7 Å of both atoms' shortest: Pt–Se 7.9 per nm² at 2.50–2.70 Å, Pt–Th 5.9 per nm² at 2.89–3.11 Å, Ge–Th 1.0 per nm² at 3.54 Å", "structure": {"cell_A": [[0.0, 7.611, 0.0], [-13.297, 0.0, 0.0], [0.0, 0.0, 48.0]], "symbols": "Se Th Se Se Th Se Se Th Se Se Th Se Se Th Se Se Th Se Se Th Se Se Th Se Se Th Se Se Th Se Se Th Se Se Th Se Se Th Se Se Th Se Se Th Se Se Th Se Se Th Se Se Th Se Se Th Se Se Th Se Se Th Se Se Th Se Se Th Se Se Th Se Se Th Se Se Th Se Se Th Se Se Th Se Se Th Se Se Th Se Pt Pt Ge Ge Ge Ge Pt Pt Pt Pt Pt Pt Ge Ge Ge Ge Pt Pt Pt Pt Pt Pt Ge Ge Ge Ge Pt Pt Pt Pt Pt Pt Ge Ge Ge Ge Pt Pt Pt Pt Pt Pt Ge Ge Ge Ge Pt Pt Pt Pt Pt Pt Ge Ge Ge Ge Pt Pt Pt Pt Pt Pt Ge Ge Ge Ge Pt Pt Pt Pt Pt Pt Ge Ge Ge Ge Pt Pt Pt Pt", "substrate_atoms": 90, "positions_from_the_learned_potential_A": [[-5.54, 3.44, 6.91], [-7.76, 1.97, 7.95], [-7.75, 6.5, 7.92], [-5.54, 1.01, 9.54], [-5.53, 5.76, 9.78], [-7.75, 3.66, 10.31], [-7.76, 7.39, 11.88], [-5.54, 1.92, 12.27], [-5.54, 4.87, 12.73], [-7.76, 2.74, 14.01], [-7.76, 5.69, 14.47], [-5.54, 0.22, 14.86], [-5.54, 4.02, 16.42], [-7.76, 1.89, 16.81], [-7.76, 6.54, 17.27], [-5.54, 1.07, 18.55], [-5.54, 5.72, 19.01], [-7.76, 3.59, 19.4], [-7.76, 7.39, 20.96], [-5.54, 1.92, 21.35], [-5.54, 4.87, 21.82], [-7.76, 2.74, 23.09], [-7.76, 5.69, 23.56], [-5.58, 0.24, 23.99], [-5.51, 3.99, 25.44], [-7.65, 1.86, 25.88], [-7.95, 6.66, 26.31], [-5.45, 1.13, 27.94], [-5.68, 5.81, 27.91], [-7.66, 3.65, 28.2], [-1.11, 3.44, 6.91], [-3.32, 1.97, 7.95], [-3.32, 6.5, 7.92], [-1.11, 1.01, 9.54], [-1.1, 5.76, 9.78], [-3.32, 3.66, 10.31], [-3.33, 7.39, 11.88], [-1.11, 1.92, 12.27], [-1.11, 4.87, 12.73], [-3.32, 2.74, 14.01], [-3.32, 5.69, 14.47], [-1.11, 0.22, 14.86], [-1.11, 4.02, 16.42], [-3.32, 1.89, 16.81], [-3.32, 6.54, 17.27], [-1.11, 1.07, 18.55], [-1.11, 5.72, 19.01], [-3.32, 3.59, 19.4], [-3.32, 7.39, 20.96], [-1.11, 1.92, 21.35], [-1.11, 4.87, 21.82], [-3.32, 2.74, 23.09], [-3.32, 5.69, 23.56], [-1.08, 0.23, 24.02], [-1.13, 3.99, 25.41], [-3.32, 1.86, 25.99], [-3.37, 6.6, 26.3], [-1.18, 1.14, 27.9], [-1.01, 5.83, 27.82], [-3.32, 3.93, 28.53], [-9.97, 3.44, 6.91], [-12.19, 1.97, 7.95], [-12.19, 6.5, 7.92], [-9.97, 1.01, 9.54], [-9.97, 5.76, 9.78], [-12.18, 3.66, 10.31], [-12.19, 7.39, 11.88], [-9.97, 1.92, 12.27], [-9.97, 4.87, 12.73], [-12.19, 2.74, 14.01], [-12.19, 5.69, 14.47], [-9.97, 0.22, 14.86], [-9.97, 4.02, 16.42], [-12.19, 1.89, 16.81], [-12.19, 6.54, 17.27], [-9.97, 1.07, 18.55], [-9.97, 5.72, 19.01], [-12.19, 3.59, 19.4], [-12.19, 7.39, 20.96], [-9.97, 1.92, 21.35], [-9.97, 4.87, 21.82], [-12.19, 2.74, 23.09], [-12.19, 5.69, 23.56], [-9.97, 0.23, 23.9], [-9.97, 3.83, 25.47], [-12.27, 1.89, 25.9], [-11.98, 6.67, 26.3], [-9.97, 0.75, 28.58], [-9.98, 5.46, 28.06], [-12.32, 3.68, 28.26], [-4.67, 2.26, 41.09], [-1.89, 2.26, 41.09], [-13.25, 3.9, 40.85], [-13.26, 0.62, 40.85], [-3.27, 4.4, 40.73], [-3.27, 0.12, 40.74], [-5.19, 6.07, 40.45], [-1.36, 6.06, 40.42], [-4.96, 0.77, 38.8], [-4.97, 3.75, 38.79], [-1.61, 0.77, 38.77], [-1.6, 3.75, 38.77], [-4.95, 6.07, 37.87], [-1.61, 6.07, 37.82], [-3.3, 2.26, 37.57], [-13.24, 2.26, 37.53], [-3.3, 7.51, 36.54], [-3.3, 4.62, 36.54], [-13.23, 7.51, 36.52], [-13.23, 4.62, 36.52], [-3.46, 2.25, 35.07], [-13.07, 2.26, 35.0], [-1.62, 4.01, 34.66], [-1.61, 0.53, 34.63], [-4.94, 4.35, 34.54], [-4.95, 0.19, 34.52], [-3.11, 6.09, 34.1], [-0.12, 6.07, 34.07], [-3.24, 0.86, 32.61], [-3.24, 3.69, 32.69], [-0.01, 0.81, 32.56], [-0.04, 3.69, 32.6], [-3.26, 6.1, 31.59], [-13.29, 6.09, 31.52], [-4.92, 2.23, 31.32], [-1.64, 2.23, 31.22], [-4.85, 7.53, 30.3], [-4.93, 4.58, 30.48], [-1.72, 7.52, 30.24], [-1.63, 4.58, 30.41], [-11.32, 2.26, 41.09], [-8.54, 2.26, 41.09], [-6.6, 3.9, 40.85], [-6.61, 0.62, 40.85], [-9.92, 4.4, 40.73], [-9.92, 0.12, 40.74], [-11.84, 6.07, 40.45], [-8.01, 6.06, 40.42], [-11.61, 0.77, 38.8], [-11.62, 3.75, 38.79], [-8.26, 0.77, 38.77], [-8.25, 3.75, 38.77], [-11.6, 6.07, 37.87], [-8.26, 6.07, 37.82], [-9.94, 2.26, 37.57], [-6.6, 2.26, 37.53], [-9.95, 7.51, 36.54], [-9.95, 4.62, 36.54], [-6.58, 7.51, 36.52], [-6.58, 4.62, 36.52], [-10.1, 2.26, 35.04], [-6.44, 2.25, 35.0], [-8.27, 4.0, 34.59], [-8.27, 0.51, 34.61], [-11.59, 4.32, 34.48], [-11.59, 0.18, 34.52], [-9.76, 6.06, 34.08], [-6.78, 6.07, 34.07], [-9.91, 0.82, 32.6], [-9.9, 3.68, 32.6], [-6.62, 0.81, 32.55], [-6.58, 3.68, 32.61], [-9.91, 6.15, 31.54], [-6.59, 6.09, 31.53], [-11.61, 2.24, 31.33], [-8.25, 2.23, 31.25], [-11.69, 7.55, 30.32], [-11.53, 4.61, 30.48], [-8.18, 7.53, 30.25], [-8.31, 4.6, 30.43]], "relaxed_positions_A": [[-5.54, 3.44, 6.91], [-7.76, 1.97, 7.95], [-7.75, 6.5, 7.92], [-5.54, 1.01, 9.54], [-5.53, 5.76, 9.78], [-7.75, 3.66, 10.31], [-7.76, 7.39, 11.88], [-5.54, 1.92, 12.27], [-5.54, 4.87, 12.73], [-7.76, 2.74, 14.01], [-7.76, 5.69, 14.47], [-5.54, 0.22, 14.86], [-5.54, 4.02, 16.42], [-7.76, 1.89, 16.81], [-7.76, 6.54, 17.27], [-5.54, 1.07, 18.55], [-5.54, 5.72, 19.01], [-7.76, 3.59, 19.4], [-7.76, 7.39, 20.96], [-5.54, 1.92, 21.35], [-5.54, 4.87, 21.82], [-7.76, 2.74, 23.09], [-7.76, 5.69, 23.56], [-5.57, 0.23, 23.98], [-5.51, 3.97, 25.45], [-7.69, 1.87, 25.9], [-7.9, 6.65, 26.29], [-5.48, 1.07, 27.94], [-5.66, 5.74, 27.94], [-7.72, 3.67, 28.17], [-1.11, 3.44, 6.91], [-3.32, 1.97, 7.95], [-3.32, 6.5, 7.92], [-1.11, 1.01, 9.54], [-1.1, 5.76, 9.78], [-3.32, 3.66, 10.31], [-3.33, 7.39, 11.88], [-1.11, 1.92, 12.27], [-1.11, 4.87, 12.73], [-3.32, 2.74, 14.01], [-3.32, 5.69, 14.47], [-1.11, 0.22, 14.86], [-1.11, 4.02, 16.42], [-3.32, 1.89, 16.81], [-3.32, 6.54, 17.27], [-1.11, 1.07, 18.55], [-1.11, 5.72, 19.01], [-3.32, 3.59, 19.4], [-3.32, 7.39, 20.96], [-1.11, 1.92, 21.35], [-1.11, 4.87, 21.82], [-3.32, 2.74, 23.09], [-3.32, 5.69, 23.56], [-1.09, 0.22, 23.99], [-1.14, 3.96, 25.42], [-3.34, 1.85, 26.02], [-3.37, 6.57, 26.3], [-1.17, 1.06, 27.89], [-1.02, 5.75, 27.83], [-3.34, 3.88, 28.57], [-9.97, 3.44, 6.91], [-12.19, 1.97, 7.95], [-12.19, 6.5, 7.92], [-9.97, 1.01, 9.54], [-9.97, 5.76, 9.78], [-12.18, 3.66, 10.31], [-12.19, 7.39, 11.88], [-9.97, 1.92, 12.27], [-9.97, 4.87, 12.73], [-12.19, 2.74, 14.01], [-12.19, 5.69, 14.47], [-9.97, 0.22, 14.86], [-9.97, 4.02, 16.42], [-12.19, 1.89, 16.81], [-12.19, 6.54, 17.27], [-9.97, 1.07, 18.55], [-9.97, 5.72, 19.01], [-12.19, 3.59, 19.4], [-12.19, 7.39, 20.96], [-9.97, 1.92, 21.35], [-9.97, 4.87, 21.82], [-12.19, 2.74, 23.09], [-12.19, 5.69, 23.56], [-9.96, 0.24, 23.92], [-9.98, 3.89, 25.47], [-12.25, 1.91, 25.93], [-12.03, 6.67, 26.29], [-9.96, 0.81, 28.55], [-9.98, 5.55, 28.06], [-12.25, 3.68, 28.25], [-4.65, 2.29, 41.11], [-1.87, 2.29, 41.1], [-13.23, 3.93, 40.86], [-13.23, 0.65, 40.86], [-3.25, 4.43, 40.74], [-3.25, 0.15, 40.75], [-5.17, 6.1, 40.47], [-1.34, 6.1, 40.43], [-4.94, 0.8, 38.81], [-4.95, 3.79, 38.81], [-1.59, 0.8, 38.79], [-1.58, 3.79, 38.79], [-4.93, 6.1, 37.88], [-1.59, 6.1, 37.83], [-3.27, 2.3, 37.59], [-13.22, 2.29, 37.54], [-3.28, 7.55, 36.55], [-3.28, 4.65, 36.56], [-13.21, 7.55, 36.53], [-13.21, 4.65, 36.53], [-3.46, 2.28, 35.05], [-13.07, 2.29, 35.01], [-1.6, 4.06, 34.7], [-1.6, 0.57, 34.63], [-4.92, 4.39, 34.51], [-4.94, 0.23, 34.48], [-3.1, 6.16, 34.11], [-0.11, 6.11, 34.08], [-3.2, 0.94, 32.57], [-3.19, 3.76, 32.72], [0.01, 0.87, 32.58], [-0.07, 3.73, 32.62], [-3.27, 6.2, 31.57], [-13.27, 6.14, 31.54], [-4.95, 2.29, 31.38], [-1.6, 2.3, 31.19], [-4.95, 7.57, 30.35], [-4.95, 4.65, 30.56], [-1.66, 7.57, 30.26], [-1.64, 4.68, 30.44], [-11.3, 2.29, 41.11], [-8.52, 2.29, 41.1], [-6.58, 3.93, 40.86], [-6.59, 0.65, 40.86], [-9.9, 4.43, 40.74], [-9.9, 0.15, 40.75], [-11.82, 6.1, 40.47], [-7.99, 6.1, 40.43], [-11.59, 0.8, 38.81], [-11.6, 3.79, 38.81], [-8.24, 0.8, 38.79], [-8.23, 3.79, 38.79], [-11.58, 6.1, 37.88], [-8.24, 6.1, 37.83], [-9.92, 2.3, 37.59], [-6.57, 2.29, 37.54], [-9.93, 7.55, 36.55], [-9.93, 4.65, 36.56], [-6.56, 7.55, 36.53], [-6.56, 4.65, 36.53], [-10.12, 2.29, 35.04], [-6.41, 2.28, 35.02], [-8.26, 4.0, 34.64], [-8.27, 0.54, 34.68], [-11.59, 4.34, 34.44], [-11.57, 0.2, 34.49], [-9.74, 6.05, 34.12], [-6.77, 6.1, 34.1], [-9.84, 0.79, 32.65], [-9.84, 3.66, 32.58], [-6.71, 0.86, 32.6], [-6.64, 3.71, 32.65], [-9.89, 6.11, 31.56], [-6.63, 6.13, 31.58], [-11.57, 2.25, 31.36], [-8.26, 2.23, 31.19], [-11.62, 7.55, 30.36], [-11.56, 4.62, 30.51], [-8.2, 7.52, 30.25], [-8.24, 4.62, 30.42]], "largest_force_eV_per_A": 0.054}, "run_times": ["structure search with the learned potential PET-MAD and D3 (170 atoms): 411 s on 16 vCPUs (AMD EPYC).", "r²SCAN+rVV10 potentials and edges of a bulk crystal in our DFT code (12 atoms): 7 s on 16 vCPUs (AMD EPYC).", "HSE06 band edges of a bulk crystal in our DFT code (12 atoms): 12 s on 16 vCPUs (AMD EPYC).", "r²SCAN+rVV10 relaxation of a slab in our DFT code, 5 runs (80 to 170 atoms): 140 to 962 s each on 16 vCPUs (Intel Xeon).", "r²SCAN+rVV10 single point of a slab in our DFT code, 2 runs (170 atoms): 367 to 376 s each on 60 vCPUs (AMD EPYC, Intel Xeon).", "r²SCAN+rVV10 single point of a slab in our DFT code, 3 runs (80 to 90 atoms): 111 to 347 s each on 16 vCPUs (Intel Xeon)."]}